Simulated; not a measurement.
{"series": "Wet etching by F⁻, with 3 further water molecules: Si–H, with H or GeH₃ on the centre", "what_changes": "the number of GeH₃ groups on the centre", "about": "These values are gathered from the members' own records, and the series may have further members that aren't given here. A pair of members is compared in the methods that have both. The methods disagree on it if two put it in opposite orders, each by more than any stated margin, and it's otherwise too close to tell if one is within that margin. Signs are counted likewise. A percentage is null where the mean size is within the margin. Agreement between methods doesn't show that they're right.", "quantities": [{"quantity": "the free-energy barrier at 25 °C, in kJ/mol, as the largest rise from the separate reactants, their complex or an intermediate", "methods_and_checks": ["Each cluster is a free molecule, whose name gives the bond that breaks after a dash, or as atoms 1 and 2 of its SMILES, and one step's rate isn't a film's etch rate. The functionals' values are def2-TZVPD single points by PySCF 2.15.1, in SMD water unless another continuum is named, on B3LYP-D4's structures, which a learned potential proposed, and with B3LYP-D4's vibrations. Any CCSD(T) is Psi4 1.11's DLPNO, with MP2's correction to the basis limit and ωB97M-V's solvation. The separate reactants are the cluster alone, and the etchant with its waters, each at 1 mol/L but for water, which is pure. Every method's barrier is along the path whose top is the lowest found by ωB97M-V, though it may start from a minimum beside that path, and every method's highest free energy is on that same path, which needn't be the lowest by the other methods. These calculations missed their check against measurements. ωB97M-V's barriers are 13 kJ/mol (17%) off on average for molecules in water, and order 49 of 53 clearly different pairs rightly, but its differences are about as far off as the measured ones are large. Against films' etch rates it's 27 kJ/mol (30%) off for Si, Ge and their compounds, and 44 (54%) too low for metals' oxides. It orders only 24 of 35 clear pairs of films rightly, and wrongly makes nitride faster than silica in dilute HF, and Ge slower than Si in H₂O₂."], "members": [{"member": "SiH₃–H", "note": "Associative.", "ωB97M-V": 108.2, "PBE0-D3(BJ)": 100.2, "r²SCAN-D4": 90.8, "LC-ωPBE-D3(BJ)": 112.1, "CCSD(T)": 115.3, "ωB97M-V in C-PCM": 101.9}, {"member": "SiH₂(GeH₃)–H", "note": "Associative.", "ωB97M-V": 115.9, "PBE0-D3(BJ)": 108.7, "r²SCAN-D4": 98.6, "LC-ωPBE-D3(BJ)": 120.2, "CCSD(T)": 124.5, "ωB97M-V in C-PCM": 112.5}, {"member": "SiH(GeH₃)₂–H", "note": "Associative.", "ωB97M-V": 122.3, "PBE0-D3(BJ)": 114.5, "r²SCAN-D4": 104.2, "LC-ωPBE-D3(BJ)": 127.6, "ωB97M-V in C-PCM": 119.6}, {"member": "Si(GeH₃)₃–H", "note": "Associative.", "ωB97M-V": 128.5, "PBE0-D3(BJ)": 121.2, "r²SCAN-D4": 110.7, "LC-ωPBE-D3(BJ)": 134.0, "ωB97M-V in C-PCM": 124.8}], "agreement": {"margin": 4.0, "all methods": {"on_each_member's_sign": {"agree": 4, "disagree": 0}, "on_each_pair's_order": {"agree": 6, "disagree": 0}}, "PBE0-D3(BJ) against ωB97M-V": {"on_each_member's_sign": {"agree": 4, "disagree": 0}, "on_each_pair's_order": {"agree": 6, "disagree": 0}, "mean_difference": -7.57, "mean_absolute_difference_as_percent_of_the_mean_size": 6.4, "mean_absolute_difference_in_changes_between_members_as_percent_of_their_mean_size": 4.3}, "r²SCAN-D4 against ωB97M-V": {"on_each_member's_sign": {"agree": 4, "disagree": 0}, "on_each_pair's_order": {"agree": 6, "disagree": 0}, "mean_difference": -17.7, "mean_absolute_difference_as_percent_of_the_mean_size": 14.9, "mean_absolute_difference_in_changes_between_members_as_percent_of_their_mean_size": 4.2}, "LC-ωPBE-D3(BJ) against ωB97M-V": {"on_each_member's_sign": {"agree": 4, "disagree": 0}, "on_each_pair's_order": {"agree": 6, "disagree": 0}, "mean_difference": 4.75, "mean_absolute_difference_as_percent_of_the_mean_size": 4.0, "mean_absolute_difference_in_changes_between_members_as_percent_of_their_mean_size": 8.6}, "ωB97M-V in C-PCM against ωB97M-V": {"on_each_member's_sign": {"agree": 4, "disagree": 0}, "on_each_pair's_order": {"agree": 6, "disagree": 0}, "mean_difference": -4.03, "mean_absolute_difference_as_percent_of_the_mean_size": 3.4, "mean_absolute_difference_in_changes_between_members_as_percent_of_their_mean_size": 16.5}, "CCSD(T) against ωB97M-V": {"on_each_member's_sign": {"agree": 2, "disagree": 0}, "on_each_pair's_order": {"agree": 1, "disagree": 0}, "mean_difference": 7.85, "mean_absolute_difference_as_percent_of_the_mean_size": 7.0, "mean_absolute_difference_in_changes_between_members_as_percent_of_their_mean_size": 19.5}}}, {"quantity": "the path's highest free energy above the separate reactants at 25 °C, in kJ/mol", "methods_and_checks": ["Each cluster is a free molecule, whose name gives the bond that breaks after a dash, or as atoms 1 and 2 of its SMILES, and one step's rate isn't a film's etch rate. The functionals' values are def2-TZVPD single points by PySCF 2.15.1, in SMD water unless another continuum is named, on B3LYP-D4's structures, which a learned potential proposed, and with B3LYP-D4's vibrations. Any CCSD(T) is Psi4 1.11's DLPNO, with MP2's correction to the basis limit and ωB97M-V's solvation. The separate reactants are the cluster alone, and the etchant with its waters, each at 1 mol/L but for water, which is pure. Every method's barrier is along the path whose top is the lowest found by ωB97M-V, though it may start from a minimum beside that path, and every method's highest free energy is on that same path, which needn't be the lowest by the other methods. These calculations missed their check against measurements. ωB97M-V's barriers are 13 kJ/mol (17%) off on average for molecules in water, and order 49 of 53 clearly different pairs rightly, but its differences are about as far off as the measured ones are large. Against films' etch rates it's 27 kJ/mol (30%) off for Si, Ge and their compounds, and 44 (54%) too low for metals' oxides. It orders only 24 of 35 clear pairs of films rightly, and wrongly makes nitride faster than silica in dilute HF, and Ge slower than Si in H₂O₂."], "members": [{"member": "SiH₃–H", "ωB97M-V": 108.2, "PBE0-D3(BJ)": 100.2, "r²SCAN-D4": 90.8, "LC-ωPBE-D3(BJ)": 112.1, "CCSD(T)": 115.3, "ωB97M-V in C-PCM": 101.9}, {"member": "SiH₂(GeH₃)–H", "ωB97M-V": 115.9, "PBE0-D3(BJ)": 108.7, "r²SCAN-D4": 98.6, "LC-ωPBE-D3(BJ)": 120.2, "CCSD(T)": 124.5, "ωB97M-V in C-PCM": 112.5}, {"member": "SiH(GeH₃)₂–H", "ωB97M-V": 122.3, "PBE0-D3(BJ)": 114.5, "r²SCAN-D4": 104.2, "LC-ωPBE-D3(BJ)": 127.6, "ωB97M-V in C-PCM": 119.6}, {"member": "Si(GeH₃)₃–H", "ωB97M-V": 128.5, "PBE0-D3(BJ)": 121.2, "r²SCAN-D4": 110.7, "LC-ωPBE-D3(BJ)": 134.0, "ωB97M-V in C-PCM": 124.8}], "agreement": {"margin": 4.0, "all methods": {"on_each_member's_sign": {"agree": 4, "disagree": 0}, "on_each_pair's_order": {"agree": 6, "disagree": 0}}, "PBE0-D3(BJ) against ωB97M-V": {"on_each_member's_sign": {"agree": 4, "disagree": 0}, "on_each_pair's_order": {"agree": 6, "disagree": 0}, "mean_difference": -7.57, "mean_absolute_difference_as_percent_of_the_mean_size": 6.4, "mean_absolute_difference_in_changes_between_members_as_percent_of_their_mean_size": 4.3}, "r²SCAN-D4 against ωB97M-V": {"on_each_member's_sign": {"agree": 4, "disagree": 0}, "on_each_pair's_order": {"agree": 6, "disagree": 0}, "mean_difference": -17.7, "mean_absolute_difference_as_percent_of_the_mean_size": 14.9, "mean_absolute_difference_in_changes_between_members_as_percent_of_their_mean_size": 4.2}, "LC-ωPBE-D3(BJ) against ωB97M-V": {"on_each_member's_sign": {"agree": 4, "disagree": 0}, "on_each_pair's_order": {"agree": 6, "disagree": 0}, "mean_difference": 4.75, "mean_absolute_difference_as_percent_of_the_mean_size": 4.0, "mean_absolute_difference_in_changes_between_members_as_percent_of_their_mean_size": 8.6}, "ωB97M-V in C-PCM against ωB97M-V": {"on_each_member's_sign": {"agree": 4, "disagree": 0}, "on_each_pair's_order": {"agree": 6, "disagree": 0}, "mean_difference": -4.03, "mean_absolute_difference_as_percent_of_the_mean_size": 3.4, "mean_absolute_difference_in_changes_between_members_as_percent_of_their_mean_size": 16.5}, "CCSD(T) against ωB97M-V": {"on_each_member's_sign": {"agree": 2, "disagree": 0}, "on_each_pair's_order": {"agree": 1, "disagree": 0}, "mean_difference": 7.85, "mean_absolute_difference_as_percent_of_the_mean_size": 7.0, "mean_absolute_difference_in_changes_between_members_as_percent_of_their_mean_size": 19.5}}}]}